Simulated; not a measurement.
{"formula": "Ba2PtSn3", "space_group": "Fmmm", "property": "plasma frequency and Fermi velocity", "method": {"name": "r²SCAN", "program": "The DFT code and BoltzTraP2 26.3.1", "known_error": "In our tests on 28 metals, its plasma frequencies missed the measured ones by 13% in the median and were mostly too high, most of all in the magnets Fe and FeSn, at 1.7 and 2.6 times the measured."}, "notes": ["BoltzTraP2 interpolated the bands from 1707 irreducible k-points. The sums over the Fermi surface are at 300 K, without spin–orbit coupling. The plasma frequency is Drude's, unscreened. All electrons are taken to have one mean free path λ, which isn't calculated. Correlations that make electrons heavier are left out."], "structure": {"cell": {"a": 9.491, "b": 10.184, "c": 16.447}, "sites": [["Ba", "8f", 0.25, 0.25, 0.25], ["Ba", "8h", 0, 0.2475, 0], ["Pt", "8i", 0, 0, 0.1668], ["Sn", "8i", 0, 0, 0.3256], ["Sn", "16n", 0.239, 0, 0.0873]], "relaxed_in": "r²SCAN", "starting_structure": "a guess, made by putting other elements into a known structure and scaling its cell"}, "values": {"plasma_frequency_eV": 2.49, "rms_fermi_velocity_1e5_m_per_s": 4.0, "resistivity_times_mean_free_path_1e-16_ohm_m2": 33.8, "lowest_plasma_frequency_eV": 1.47, "highest_plasma_frequency_eV": 3.0, "resistivity_times_mean_free_path_along_best_axis_1e-16_ohm_m2": 24.1, "resistivity_times_mean_free_path_along_worst_axis_1e-16_ohm_m2": 76.4}, "ground_state": {"method": "r²SCAN", "program": "dft", "energy_above_hull_meV_per_atom": 28, "magnetic_order": "none"}, "notes_on_the_results": {"notes": ["The plasma frequency is 3.00 eV along c, 2.72 along a and 1.47 along b, with a root mean square of 2.49. On their own k-mesh, these sums have 0.49 states per eV and atom at the Fermi level.", "The resistivity times λ is 24.1 × 10⁻¹⁶ Ω m² along c, 29.3 along a and 76.4 along b, with a harmonic mean of 33.8."]}, "run_times": {"this_property": ["r²SCAN single point with band energies, 10 runs (12 atoms, 128 k-points): from 15 s (bands at 42 k-points) to 62 s (bands at 853 k-points) on 16 vCPUs, summing to 5.7 min.", "BoltzTraP2, band interpolation and Boltzmann transport, 5 runs (12 atoms): from 3 s (8 bands, 251 irreducible k-points) to 19 s (8 bands, 1,707 irreducible k-points) on 4 vCPUs (AMD EPYC), summing to 35 s.", "Together these used 93 vCPU-minutes."]}}